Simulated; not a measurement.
{"subject": "a clean grain boundary", "material": "NiAl (CsCl type)", "boundary": "Σ3 (441)/(225)[1-10] asymmetric tilt boundary", "method": "Plane-wave PAW DFT in our DFT code, at 0 K, without vibrations or spin–orbit coupling. The cell is a periodic bicrystal of 104 atoms, with two equivalent boundaries about 13 Å apart. r²SCAN relaxed its atoms (to 0.01 eV/Å, from a shaken start in place of the program's test for saddles) and its third vector, with the other two held at r²SCAN's bulk lattice. The boundary's energy is the bicrystal's excess over the perfect crystal, on the same k-points in the plane. The work of separation is the energy to part one boundary into two faces in the same repeat, so it has no plastic work and no larger reconstruction. The faces are as the cut leaves them, and may keep part of the boundary. r²SCAN relaxed the faces on a coarser mesh, and their energy is on the bicrystal's. The values in PBEsol and RPBE are single points on r²SCAN's structures, scaled evenly to each method's own bulk volume. The bicrystal's mesh has 72 k-points, a Gaussian smearing of 0.15 eV is extrapolated to none, and the smooth cutoff's middle is 480 eV in r²SCAN, 450 eV in PBEsol and 450 eV in RPBE. The search for lower electronic states was on for these energies.", "search": "Potentials only proposed the structures. 3,768 trials, many with annealing, varied the grains' slide and the boundary's number of atoms, in repeats of up to 2 coincidence cells, at the crystal's own composition. Most ran on the learned potential NEP89, and the learned potential PET-MAD ranked the best. The first two searches, which were independent, did not end on the same energy. r²SCAN relaxed 3 candidates, and this is the lowest that ended soundly, or the simplest within 0.003 J/m² plus 0.7% of it. The cut is the weakest that the potential found among 97 flat and wavy ones, with the two weakest compared in r²SCAN.", "lab_check": "Our energies of conducting compounds' boundaries have no lab check, as we found no usable measurement.", "our_tests": "These are of samples from all our crystals. Of 62 boundaries searched again, about three times as long and from other seeds, 4 fell by 3 to 5% in energy and no other by over 1%. In 30, grains 1.7 times as thick changed the energy by 1.3% on average (at most 6.5%), and the excess volume by 0.03 Å (10% of its mean). Relaxing 13 again, with no symmetry and the program's own tolerances and test for saddles, left 12 within 0.5%, while one grain of the other transformed. On six, VASP's r²SCAN was within 3% of our DFT code's in the work of separation, and in the energy within 4%, or 0.003 J/m² for a twin of 0.02.", "doubts": ["Its work of separation is an upper bound, as a larger repeat or a further search may find a weaker cut.", "Some of these results are doubtful; see the notes after them."], "geometry": {"disorientation_deg": 60.0, "lower_grain's_directions": {"x": "[1-10]", "y": "[11-8]"}, "r²SCAN_lattice_constants_A": [2.864, 2.864, 2.864], "in_series": ["the misorientation of the (111) twin, on other planes through [1-10], at 25.2° (the plane's inclination to (111))"]}, "boundary_energy_J_m2": {"r²SCAN": 0.837, "PBEsol": 0.754, "RPBE": 0.688}, "work_of_separation_J_m2": {"r²SCAN": 3.7, "PBEsol": 3.83, "RPBE": 3.0}, "agreement": "The methods agree on the sign of the boundary's energy, and span 18% of r²SCAN's value. The methods agree on the sign of the work of separation, and span 22% of r²SCAN's value.", "r²SCAN_form": {"about": "A bond joins unlike atoms within 3.1 Å, so any between like atoms go uncounted. An atom is disturbed if its nearest shells, of twelve or more atoms, lie, as a root mean square, over a tenth of the shortest bond from their places in either grain. A hole's radius is the distance from its middle to the nearest nucleus. Counts are for one boundary.", "excess_volume_A3_per_A2": 0.33, "repeat_in_coincidence_cells": 1, "repeat's_area_A2": 47.1, "the_boundary's_plane_is": "no mirror or glide plane", "disturbed_atoms_per_nm2": 42.5, "net_bonds_missing_per_nm2": 14.9, "bonds_cut_in_separation_per_nm2": 29.7, "shortest_distances_A": {"bicrystal": {"Al–Al": 2.6, "Al–Ni": 2.34, "Ni–Ni": 2.37}, "bulk": {"Al–Al": 2.86, "Al–Ni": 2.48, "Ni–Ni": 2.86}}, "roomiest_hole's_radius_A": {"bicrystal": 2.0, "bulk": 1.6}}, "r²SCAN_sites": {"about": "The 12 most disturbed of the boundary's unlike sites, and then the bulk's.", "columns": ["element", "height_over_the_boundary_A", "in_each_repeat", "bonds", "shortest_bond_A", "mean_bond_A", "voronoi_volume_A3"], "rows": [["Al", -0.84, 1, 8, 2.58, 2.61, 14.1], ["Al", 0.65, 1, 8, 2.61, 2.61, 14.1], ["Ni", 0.0, 1, 8, 2.45, 2.52, 12.0], ["Ni", 0.06, 1, 7, 2.36, 2.48, 11.8], ["Ni", 2.22, 1, 7, 2.34, 2.47, 11.7], ["Ni", -1.42, 1, 7, 2.36, 2.49, 11.8], ["Ni", -0.7, 1, 7, 2.34, 2.57, 11.7], ["Ni", 0.72, 1, 7, 2.37, 2.49, 11.8], ["Al", -0.14, 1, 7, 2.39, 2.52, 12.9], ["Al", -2.3, 1, 9, 2.5, 2.57, 12.8], ["Ni", -2.9, 1, 7, 2.37, 2.47, 11.7], ["Al", 2.15, 1, 7, 2.48, 2.54, 13.7], ["Ni", "bulk", null, 8, 2.48, 2.48, 11.7], ["Al", "bulk", null, 8, 2.48, 2.48, 11.7]]}, "r²SCAN_other_forms": [{"repeat_in_coincidence_cells": 1, "boundary_energy_J_m2": 1.012, "excess_volume_A3_per_A2": 0.36}, {"repeat_in_coincidence_cells": 2, "boundary_energy_J_m2": 1.028, "excess_volume_A3_per_A2": 0.42}], "r²SCAN_structure": {"about": "The relaxed bicrystal, in Cartesian Å. One boundary lies at z = 13.29, and the other at about -1.", "cell": [[4.05, 0.0, 0.0], [2.025, 11.633, 0.0], [0.0, 0.286, 26.58]], "atoms": ["Ni 3.04 7.51 0.02", "Al 3.04 4.90 0.16", "Ni 1.01 3.31 0.73", "Al 3.04 2.02 0.75", "Ni 1.01 0.62 1.06", "Al 5.06 10.72 1.36", "Al 5.06 7.87 1.62", "Ni 3.04 9.33 1.66", "Ni 3.04 6.48 2.22", "Al 1.01 5.14 2.27", "Ni 3.04 3.75 2.50", "Al 1.01 2.30 2.86", "Ni 3.04 0.91 3.03", "Al 3.04 11.11 3.30", "Ni 5.06 9.65 3.55", "Al 3.04 8.28 3.82", "Ni 5.06 6.87 4.02", "Al 3.04 5.44 4.35", "Ni 1.01 4.05 4.55", "Al 3.04 2.65 4.80", "Ni 1.01 1.22 5.08", "Al 5.06 11.46 5.28", "Ni 3.04 10.05 5.55", "Al 5.06 8.63 5.81", "Ni 3.04 7.23 6.03", "Al 1.01 5.82 6.30", "Ni 3.04 4.40 6.57", "Al 1.01 3.00 6.80", "Ni 3.04 1.58 7.06", "Al 1.01 0.18 7.33", "Ni 5.06 10.41 7.53", "Al 3.04 8.98 7.81", "Ni 5.06 7.58 8.06", "Al 3.04 6.19 8.26", "Ni 1.01 4.76 8.59", "Al 3.04 3.35 8.79", "Ni 1.01 1.98 9.06", "Al 3.04 0.52 9.30", "Ni 3.04 10.72 9.58", "Al 5.06 9.34 9.74", "Ni 3.04 7.88 10.11", "Al 5.06 6.49 10.34", "Ni 3.04 5.16 10.39", "Ni 3.04 2.30 10.95", "Al 1.01 3.76 10.99", "Al 1.01 0.92 11.25", "Ni 5.06 11.01 11.55", "Al 3.04 9.62 11.86", "Ni 5.06 8.32 11.87", "Al 3.04 6.73 12.45", "Ni 3.04 4.12 12.59", "Al 3.04 1.14 13.15", "Ni 1.01 2.52 13.29", "Ni 3.04 11.48 13.35", "Al 1.01 4.95 13.60", "Al 5.06 9.93 13.94", "Ni 5.06 7.31 14.01", "Al 3.04 3.20 14.74", "Ni 3.04 5.67 14.80", "Al 3.04 8.10 15.03", "Al 1.01 1.29 15.44", "Ni 3.04 10.43 15.51", "Ni 1.01 3.80 15.91", "Al 5.06 6.28 16.14", "Ni 5.06 8.79 16.28", "Al 5.06 11.25 16.55", "Ni 3.04 2.06 16.88", "Al 3.04 4.56 17.11", "Ni 3.04 7.03 17.32", "Al 3.04 9.46 17.64", "Ni 1.01 0.32 17.77", "Al 1.01 2.76 18.11", "Ni 1.01 5.23 18.37", "Al 5.06 7.72 18.58", "Ni 5.06 10.19 18.85", "Al 3.04 1.00 19.11", "Ni 3.04 3.48 19.33", "Al 3.04 5.96 19.59", "Ni 3.04 8.44 19.86", "Al 3.04 10.92 20.08", "Ni 1.01 1.73 20.34", "Al 1.01 4.20 20.61", "Ni 5.06 6.69 20.82", "Al 5.06 9.16 21.08", "Ni 5.06 11.60 21.42", "Al 3.04 2.46 21.55", "Ni 3.04 4.89 21.87", "Al 3.04 7.35 22.07", "Ni 3.04 9.85 22.31", "Al 1.01 0.67 22.64", "Ni 1.01 3.13 22.91", "Al 1.01 5.64 23.04", "Ni 5.06 8.12 23.28", "Ni 3.04 1.49 23.68", "Al 5.06 10.63 23.75", "Al 3.04 3.82 24.15", "Ni 3.04 6.25 24.39", "Al 3.04 8.71 24.45", "Ni 1.01 4.61 25.17", "Al 1.01 1.99 25.25", "Al 5.06 6.97 25.59", "Ni 3.04 0.44 25.84", "Ni 5.06 9.39 25.90", "Al 3.04 10.77 26.03"]}, "notes_on_the_results": {"doubts": ["Few or none of the search's random starts led straight to this form, so a lower one may well exist."]}, "run_times": ["search for the boundary's low forms, on the learned potential NEP89 (in LAMMPS) and the learned potential PET-MAD, 6 runs: 1,116 to 1,574 s each on 16 vCPUs (AMD EPYC).", "r²SCAN relaxation of the bulk, in our DFT code (2 atoms): 13 s on 16 vCPUs (AMD EPYC).", "r²SCAN relaxation of one form of the boundary, with single points of it and of the perfect crystal, in our DFT code, 2 runs (102 to 104 atoms): 316 to 336 s each on 16 vCPUs (AMD EPYC, Intel Xeon).", "r²SCAN relaxation of one form of the boundary, with single points of it and of the perfect crystal, in our DFT code (200 atoms): 399 s on 32 vCPUs (AMD EPYC).", "r²SCAN single points of the bicrystal and the perfect crystal, in our DFT code, 3 runs (102 to 200 atoms): 973 to 1,501 s each on 32 vCPUs (AMD EPYC).", "search for the weakest cut, on the learned potential PET-MAD (104 atoms): 46 s on 16 vCPUs (AMD EPYC).", "r²SCAN relaxation and single point of the cleaved cell, in our DFT code, 2 runs (104 atoms): 845 to 973 s each on 32 vCPUs (AMD EPYC).", "PBEsol relaxation of the bulk, in our DFT code (2 atoms): 12 s on 16 vCPUs (AMD EPYC).", "PBEsol single points of the bicrystal and the perfect crystal, in our DFT code (54 atoms): 1,349 s on 16 vCPUs (AMD EPYC).", "PBEsol single point of the cleaved cell, in our DFT code (104 atoms): 318 s on 32 vCPUs (AMD EPYC).", "RPBE relaxation of the bulk, in our DFT code (2 atoms): 17 s on 16 vCPUs (AMD EPYC).", "RPBE single points of the bicrystal and the perfect crystal, in our DFT code (104 atoms): 830 s on 16 vCPUs (AMD EPYC).", "RPBE single point of the cleaved cell, in our DFT code (104 atoms): 441 s on 32 vCPUs (AMD EPYC)."]}